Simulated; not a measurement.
{"formula": "AgTeO4", "space_group": "Pca2_1", "property": "orbital make-up of the electronic states", "method": {"name": "r²SCAN, with Löwdin's projections of the states", "program": "our DFT code", "known_error": "In our tests on 61 crystals, our DFT code and VASP agreed within 0.05 eV on a centre and 1 point on a share nine times in ten, but another choice of orbitals often changes a share by 10 to 60% of itself, and typically moves a centre by 0.1 eV, or by 0.3 for an early metal's d and 0.7 for a metal's p."}, "notes": ["Our DFT code projects the states on free atoms' orbitals, made orthogonal by Löwdin's method, and our own script averages over energy, so counts and shares are approximate.", "A shell's centre is the mean energy of the middle 80% of its filled states, over all its element's atoms, and its marks are the means around their 10% and 90% points. Its count includes its share of the bonds, so a formally empty shell has one too.", "What a shell has below the lowest energy that is counted, as in the 2s bands of N, O and F, is left out, so its count can be short.", "Energies are from the valence-band top, and states are counted down to −12 eV, or −17 for Te 5s. A shell may have gaps between its marks, so its centre is a mean and needn't be a level. Weight in a distant band can pull a mark far out, and the centre too.", "The shares of the highest filled and the lowest empty state are means over any states that are degenerate with them. Those within 0.3 eV can differ, since a flatter band nearby can outweigh that state.", "The rest of the states lies in shells that aren't named, such as most elements' outer s, or in no orbital, as between the atoms. Most metals' empty p shells aren't projected on, so their neighbours' counts and shares take in part of that weight.", "These states are calculated without spin–orbit coupling, which would split Te 5p.", "The remaining notes are on the crystal's structure and ground state.", "r²SCAN can choose the wrong magnetic order, or give one to a crystal that really has none."], "caution": "The crystal's structure or ground state is in some doubt; see the notes after the results.", "structure": {"cell": {"a": 5.428, "b": 4.854, "c": 11.11}, "sites": [["Ag", "4a", 0.2282, 0.2458, 0], ["Te", "4a", 0.0889, 0.7508, 0.2442], ["O", "4a", 0.0513, 0.6088, 0.0851], ["O", "4a", 0.091, 0.8886, 0.4041], ["O", "4a", 0.1219, 0.9471, 0.6869], ["O", "4a", 0.2104, 0.4443, 0.7963]], "relaxed_in": "r²SCAN", "starting_structure": "a guess, made by putting other elements into another crystal's structure, and relaxing or resizing it with learned potentials"}, "values": {"filled_shells": {"Ag 4d": {"electrons_per_atom": 9.4, "centre_eV": -3.01, "lower_mark_eV": -5.2, "upper_mark_eV": -1.1}, "Te 5s": {"electrons_per_atom": 0.7, "centre_eV": -10.81, "lower_mark_eV": -12.5, "upper_mark_eV": -5.8}, "Te 5p": {"electrons_per_atom": 1.3, "centre_eV": -6.75, "lower_mark_eV": -9.3, "upper_mark_eV": -3.5}, "O 2p": {"electrons_per_atom": 5.0, "centre_eV": -3.61, "lower_mark_eV": -7.1, "upper_mark_eV": -1.2}}, "shares_within_0.3_eV_of_the_valence_band_top_percent": {"O 2p": 56, "Ag 4d": 37, "Te 5p": 1, "Te 5s": 1, "the rest": 5}, "shares_within_0.3_eV_of_the_conduction_band_bottom_percent": {"O 2p": 46, "Ag 4d": 45, "Te 5s": 2, "Te 5p": 2, "the rest": 6}, "shares_of_the_highest_filled_state_percent": {"O 2p": 58, "Ag 4d": 37, "the rest": 5}, "shares_of_the_lowest_empty_state_percent": {"Ag 4d": 46, "O 2p": 42, "Te 5p": 2, "Te 5s": 2, "the rest": 8}}, "ground_state": {"method": "r²SCAN", "program": "our DFT code", "energy_above_hull_meV_per_atom": 15, "magnetic_order": "antiferromagnetic"}, "notes_on_the_results": {"notes": ["The remaining notes are on the crystal's structure and ground state.", "The crystal's relaxation began in space group P2_1/c with 24 atoms in the primitive cell, and didn't keep that symmetry.", "The crystal lies 15 meV per atom above another structure of this formula, one built by analogy with a form of AgNpO₄, in space group P2_1/c.", "Without a U, the gap in r²SCAN of a compound with moments on an open d shell can be several times too narrow."]}, "run_times": {"this_property": ["Our DFT code, r²SCAN single point with density of states (48 atoms, 54 k-points, 300-point k-mesh for the density of states, spin-polarised): 16 min on 16 vCPUs (AMD EPYC)."]}}